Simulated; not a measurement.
{"reaction": "Ir(acac)(CO)2 + Si2Cl6 → Ir(SiCl3)(CO)2 + SiCl3OC(CH3)(CHC(CH3)(O))", "what": "Silylation in the gas: acac on Ir changes places with SiCl3 on the Si of Si2Cl6.", "abbreviations": {"acac": "acetylacetonate, C5H7O2"}, "about": "One reaction of two uncharged molecules in the gas. The first is a precursor for atomic layer or chemical vapour deposition, a fragment of one or the product of its earlier exchanges, and the other a co-reactant, etchant, by-product or radical that it may meet. Such reactions run where doses overlap, and are only analogues of those on a surface. The reaction was listed by rule, so the same pair may react faster in another way, and its molecules may never have been made. Each is taken as a monomer, though some, such as BH3 and many of Al's, dimerise. Formulas show which atoms are joined, and no multiple bonds.", "method": {"program": "PySCF 2.15.1, in Gaussian basis sets with density fitting. Elements beyond Kr have scalar-relativistic core potentials, and lighter ones no relativity.", "search": "The learned potential OrbMol-v2 searched each molecule's shapes, conformers and spins. It sought the path from random guesses with the bonds half made, and by drawing the free molecules together, and followed each saddle down on both sides. Isomers of one complex are taken to interconvert freely.", "structures": "The lowest few forms of each molecule and the lowest path's saddles were relaxed in ωB97X-D3(BJ), in def2-TZVP with def2-SVP on C and H. So were that path's intermediates, and the reactants' complex and the deepest one where the potential binds them by over 34 kJ/mol, in one whole spin. That functional also gave the harmonic vibrations (by finite differences), the dipoles, the Mayer bond orders and the Hirshfeld charges, whose free atoms are spherical, spin-restricted Hartree–Fock ones.", "energies": "Single points on those structures in def2-TZVPD, with no counterpoise correction. ωB97M-V is the main method, and each molecule has the spin that is lowest in it. Open shells are unrestricted, and so is a singlet saddle, pair's complex or molecule with a partly filled d shell, where ωB97X-D3(BJ) finds that lower. Those states were tested for stability only in that functional, from which the others start. The d⁰ molecules of Cr, Ru and Os were tested too, unless a doubt says otherwise, but are taken as open shells only where all four functionals prefer that by 8 kJ/mol or more, since exact exchange favours it. Other singlet molecules are restricted and untested. r²SCAN has no exact exchange, and usually puts barriers too low. Spin–orbit coupling is left out, but for the levels of free O, OH and halogen atoms, which are from separate first-order PBE0 runs in our DFT code.", "thermal_terms": "Ideal gases at 1 bar, of rigid rotors with unscaled harmonic vibrations, each in one conformer. The entropy of modes under about 100 cm⁻¹ is damped by Grimme's formula. All the methods share these terms.", "rates": "Transition-state theory from the free reactants over each saddle, with Eckart's tunnelling. That is in series with their meeting, as hard spheres 5 Å across, and with the products' parting, by detailed balance with such a meeting (or for a single product, with its falling apart at kT/h). They're forward rates, in the limit of high pressure, with any complex in a steady state. An error of 10 kJ/mol changes one eightfold at 300 °C. The shared entropies' error can be tenfold too, and isn't in the spread."}, "known_errors": ["Against measurements on small molecules, ωB97M-V missed three of our five marks. Its reaction enthalpies are off by 7 kJ/mol on average (8%) in 27 cases with no transition metal, which passed, and by 20 (24%) in 14 with one, which missed. Its 16 rates of abstraction are off threefold on average, which passed. Its 12 other rates are off twentyfold, and their changes between like cases by 106%, which missed. The worst are its only two of transition metals: Ti(NMe2)4 with NH3 is ten million times too slow, for no known reason, and Fe(CO)4 with H2, which changes spin, 20,000 times too fast. Its 20 activation energies are off by 7 kJ/mol (42%), which missed. In that order CCSD(T), which lacks that Ti case, is off by 6%, 16%, elevenfold, eightfold and 21%. Four more cases have no calculated rate. Nearly all the rates are of silanes and germanes, and none is of Mo, W, Ru, Rh or Ir, nor of an exchange between centres, a silylation, an addition to an oxo or a transfer of O.", "In 47 random cases with a rate, most of them small, a separate search from other random starts gave one over ten times higher in 1 (2%), by 300,000 times, and over ten times lower in 2.", "DFT refines only the potential's lowest saddle for a stage, unless that fails. "], "molecules": {"Ir(acac)(CO)2": {"spin": "singlet", "reacting_bonds": ["Ir–O 2.04 Å, order 0.47; summed over that group's 2 donor atoms, 0.94"], "charges_e": ["Ir +0.09"], "dipole_D": 4.24, "symmetry_number": 2}, "Si2Cl6": {"spin": "singlet", "reacting_bonds": ["Si–Si 2.31 Å, order 0.90"], "charges_e": ["Si +0.24"], "dipole_D": 0.0, "symmetry_number": 6}, "Ir(SiCl3)(CO)2": {"spin": "singlet", "reacting_bonds": ["Ir–Si 2.30 Å, order 0.90"], "charges_e": ["Ir -0.09"], "dipole_D": 0.84, "symmetry_number": 1}, "SiCl3OC(CH3)(CHC(CH3)(O))": {"spin": "singlet", "reacting_bonds": ["Si–O 1.72 Å, order 0.93; summed over that group's 2 donor atoms, 1.65"], "charges_e": ["Si +0.38"], "dipole_D": 8.16, "symmetry_number": 1}}, "reaction_enthalpy_at_298_K_kJ_mol": {"ωB97M-V": 25.6, "PW6B95-D3(BJ)": 31.0, "PBE0-D3(BJ)": 45.2, "r²SCAN-D4": 49.8, "range": "24.2 kJ/mol, 64% of their mean size", "signs": "agree"}, "of_which_zero_point_kJ_mol": -2.0, "reaction_entropy_at_298_K_J_mol_K": 21.0, "ωB97M-V_reaction_free_energy_at_1_bar_kJ_mol": {"100 °C": 17.6, "200 °C": 15.3, "300 °C": 12.8, "400 °C": 10.3}, "paths": [{"whole_spin": "singlet", "tries": 240, "path": "The lowest found. A lower one may exist.", "stages": [{"imaginary_mode_cm-1": "90i", "enthalpy_over_the_free_reactants_at_298_K_kJ_mol": {"ωB97M-V": 107.3, "PW6B95-D3(BJ)": 114.8, "PBE0-D3(BJ)": 133.4, "r²SCAN-D4": 143.2, "range": "35.9 kJ/mol, 29% of their mean size", "signs": "agree"}, "of_which_zero_point_kJ_mol": -0.2, "entropy_at_298_K_J_mol_K": -187.1, "parting": ["Ir–O 2.11 Å, order 0.30", "Si–Si 3.25 Å, order 0.21"], "forming": ["Ir–Si 3.58 Å, order 0.00", "Si–O 1.68 Å, order 1.04; summed over that group's 2 donor atoms, 1.08"], "other_bonds_between_the_two": ["Ir–Cl 2.37 Å, order 0.55"], "charge_on_the_first_reactants_atoms_e": 0.25, "structure_Å": "Ir 0.00 0.00 0.00; C 2.17 2.47 -0.69; H 2.33 2.39 0.40; H 2.87 3.21 -1.11; H 2.36 1.47 -1.12; C 0.74 2.84 -0.90; O -0.16 2.01 -0.62; C 0.40 4.14 -1.42; H 1.23 4.79 -1.69; C -0.86 4.62 -1.65; C -1.10 5.95 -2.29; H -1.74 5.81 -3.17; H -1.66 6.58 -1.58; H -0.17 6.44 -2.58; O -1.99 3.97 -1.37; C 0.10 -1.74 0.61; O 0.19 -2.81 0.99; C -0.03 -0.58 -1.76; O -0.06 -0.92 -2.85; Cl 0.01 0.81 2.23; Si -2.44 1.01 2.42; Cl -2.77 -1.07 2.46; Cl -2.33 1.46 4.46; Si -2.57 3.14 -0.04; Cl -1.35 3.87 1.43; Cl -4.38 3.95 0.37; Cl -3.00 1.33 -0.86"}], "lowest_complexes_found": [{"what": "an intermediate that of the reacting bonds has only the old Ir–O and the new Ir–Si, off the path that was found", "enthalpy_over_the_free_reactants_at_298_K_kJ_mol": {"ωB97M-V": -132.4, "PW6B95-D3(BJ)": -105.4, "PBE0-D3(BJ)": -104.6, "r²SCAN-D4": -98.3, "range": "34.1 kJ/mol, 31% of their mean size", "signs": "agree"}, "entropy_at_298_K_J_mol_K": -188.1, "parting": ["Ir–O 2.05 Å, order 0.48; summed over that group's 2 donor atoms, 0.83", "Si–Si 3.34 Å, order 0.09"], "forming": ["Ir–Si 2.37 Å, order 0.82", "Si–O 2.98 Å, order 0.00; summed over that group's 2 donor atoms, 0.05"], "other_bonds_between_the_two": ["Ir–Si 2.33 Å, order 0.90"], "charge_on_the_first_reactants_atoms_e": 0.27}, {"what": "the reactants' complex", "enthalpy_over_the_free_reactants_at_298_K_kJ_mol": {"ωB97M-V": -26.6, "PW6B95-D3(BJ)": -30.8, "PBE0-D3(BJ)": -22.8, "r²SCAN-D4": -20.1, "range": "10.7 kJ/mol, 43% of their mean size", "signs": "agree"}, "entropy_at_298_K_J_mol_K": -174.0, "parting": ["Ir–O 2.04 Å, order 0.48; summed over that group's 2 donor atoms, 0.95", "Si–Si 2.33 Å, order 0.90"], "forming": ["Ir–Si 4.04 Å, order 0.00", "Si–O 4.03 Å, order 0.00"], "charge_on_the_first_reactants_atoms_e": -0.02}]}], "rates": {"°C": [100, 200, 300, 400], "log10_rate_constant_cm3_per_molecule_and_s": {"ωB97M-V": [-31.3, -28.0, -25.9, -24.3], "PW6B95-D3(BJ)": [-32.4, -28.9, -26.6, -24.9], "PBE0-D3(BJ)": [-35.0, -30.9, -28.3, -26.4], "r²SCAN-D4": [-36.3, -32.0, -29.1, -27.1], "range": [5.0, 4.0, 3.2, 2.8]}, "ωB97M-V_log10_chance_per_collision": [-21.6, -18.3, -16.2, -14.7], "ωB97M-V_limited_at_300_°C_by": "a saddle", "ωB97M-V_tunnelling_factor_at_the_highest_saddle": [1.0, 1.0, 1.0, 1.0]}, "doubts": ["Some of these results are doubtful; see the notes after them."], "notes_on_the_results": {"doubts": ["On the potential the singlet saddle's descent towards the reactants stops in a strained form, about 56 kJ/mol over them. The way between the two wasn't sought, so the barrier may be higher.", "At 100 °C and 1 bar a complex's free energy in ωB97M-V is 62 kJ/mol under both the free reactants' and the products'. So once collisions have cooled it the pair can be held there, and the products may come far more slowly than this rate, which counts only free reactants.", "In the product an atom bridges the metal and a Si (Si–Cl 2.21 Å, order 0.82), which its formula doesn't show."]}, "run_times": ["search over shapes, conformers and spins, with the learned potential OrbMol-v2, 4 runs (8 to 19 atoms): 23 to 119 s each on 4 vCPUs (AMD EPYC, Intel Xeon).", "ωB97X-D3(BJ) relaxations and vibrations, and single points in four functionals, in PySCF, 2 runs (18 to 19 atoms): 1,150 to 1,615 s each on 16 vCPUs (AMD EPYC).", "ωB97X-D3(BJ) relaxations and vibrations, and single points in four functionals, in PySCF, 2 runs (8 to 9 atoms): 576 to 1,855 s each on 8 vCPUs (AMD EPYC).", "search for a reaction's path, with the learned potential OrbMol-v2, 2 runs (27 atoms): 827 to 2,168 s each on 16 vCPUs (AMD EPYC, Intel Xeon).", "ωB97X-D3(BJ) saddle search and vibrations, and single points in four functionals, in PySCF (27 atoms): 9,218 s on 32 vCPUs (Intel Xeon).", "ωB97X-D3(BJ) relaxation of a complex, its vibrations, and single points in four functionals, in PySCF, 2 runs (27 atoms): 9,374 to 12,381 s each on 32 vCPUs (AMD EPYC)."]}